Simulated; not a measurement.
{"title": "Electromigration barriers: the Al antisite with a vacancy in Al5W", "crystal": {"formula": "Al5W", "structure": "space group P6_322", "space group": "P6_322 (182)", "r²SCAN conventional cell's edges in Å, and its angles": [4.869, 4.869, 8.834, 90.0, 90.0, 120.0]}, "method": "Plane-wave PAW DFT in our DFT code, in a periodic cell of 216 sites, at the perfect crystal's lattice at 0 K, with no spin–orbit coupling or zero-point energy. The learned potential PET-MAD proposed the starting structures, and gives none of the values. Structures and vibrations are r²SCAN's, without spin, with 0.25 eV of Gaussian smearing and k-points about 0.25 Å⁻¹ apart. Energies are single points on an interpolated mesh that is three times as fine, extrapolated from 0.15 eV of smearing to none, each with a search for lower electronic and magnetic states at 0.36 Å⁻¹. PBEsol and RPBE take those structures, scaled to their own volumes of the crystal. The smooth cutoff's middle is 360 eV in r²SCAN and 360 eV in the others. Each energy is corrected to zero pressure, by r²SCAN's stress and bulk modulus. The vibrations of the saddle of hop 15 were run separately.", "lab_check": "This method missed its lab check. The main method differed from the measured values of 12 energies of vacancies' formation and migration by 12% on average; 5 elements' activation energies of self-diffusion by 3% on average; 5 elements' diffusion coefficients at high temperatures by a factor of 6.9 on average (all too low); 7 tracers' activation energies in compounds by 27% on average (5 too high); and 4 tracers' diffusion coefficients in compounds by a factor of 110 on average (all too low). Those are in Al, Co, Cu, Mo, MoSi2, Ni2Si, Ni3Al, NiAl, TiAl and W, and we found no firm value for Ru, Rh or Ir. Only the compounds' tracers were outside our limits. Compounds were taken as exactly stoichiometric, though a slight excess of one element can move their energies by more than these misses.", "our_tests": "In r²SCAN, in five or six crystals of high symmetry, cells of over twice the size moved 24 single defects' formation energies by 2% on average (0.13 eV at most), and 10 vacancies' barriers by 2% (0.08 eV). One of those cells' 9 searches for an interstitial missed its lowest form, by 0.2 eV. Denser k-points moved such energies by under 1% on average, and prefactors by up to threefold. A second search, on another potential, repeated 20 of 20 defects' barriers, and VASP's single points differed on 13 by under 1% on average (0.04 eV at most). A search can still miss a lower form or route. ", "about": "As this defect travels it carries 1 Al atom with it and 2 W atoms the other way. A migration barrier is the highest saddle of the lowest route found on which the defect advances without end, over the lowest form that has the same atoms, which needn't lie on that route. How much it carries depends on its number too, so the activation energy adds its formation energy, with atoms taken from or given to the bulk. That is an effective energy at 300 °C, with the chemical potentials that the bulk's single defects set at the exact composition. Rates are from classical harmonic transition-state theory, with the forms in equilibrium with each other, and are poor for barriers under about 0.15 eV. All methods use r²SCAN's vibrations of all the free atoms, in which any mode under 1.0 THz counts as that, but for a saddle's unstable one. Diffusion is that of a walk on the listed hops. A hop with no prefactor of its own takes that of r²SCAN's limiting one, and a form with no vibrations of its own takes the entropy of r²SCAN's lowest. The walk's count of parallel paths can be threefold off. The temperatures stand for a working chip, an accelerated test and the hottest step in making its wiring, at zero pressure. The current's force isn't calculated here. Lengths are in Å, volumes in Å³, charges in e and moments in μB. Directions have three indices. Bader charges are rough, and are left out where the program found their basins unstable. In r²SCAN the Al antisite with a vacancy rests at 0 K as Al vacancy and 2 × Al on W's site, which is 0.25 eV lower, and its barrier counts from there.", "search": {"about": "The potential tried hops of near atoms of either element into an empty site, and of two in a chain where one alone fell back. The defect had to stay within about 5 Å across, with at most three further misplaced atoms or empty sites. It sought no saddle over 7 eV. r²SCAN screened the likely hops by single points, and refined the lowest routes by climbing-image elastic bands.", "on the potential": {"forms": 131, "elastic bands": 398}, "in r²SCAN": {"single points": 60, "relaxations": 15, "elastic bands": 17}}, "effective formation energy of its lowest form, eV": {"r²SCAN": 3.16, "PBEsol": 3.28, "RPBE": 2.79, "spread": "0.50 eV, or 16% of their mean size"}, "binding energy of form 1 against its parts far apart (Al vacancy and 2 × Al on W's site), in eV, positive if bound": {"r²SCAN": 1.23, "PBEsol": 1.11, "RPBE": 1.08}, "supercell": [[7.3038, -12.6506, 0.0], [-7.3038, -12.6506, 0.0], [0.0, 0.0, -17.6674]], "perfect crystal, in r²SCAN": {"Al": {}, "W": {}}, "forms, with energies over each method's lowest": [{"form": 1, "energy, eV": {"r²SCAN": 0.0, "PBEsol": 0.0, "RPBE": 0.0}, "in r²SCAN": {"parts": [{"part": "Al vacancy", "site's multiplicity and symmetry": "2, 3.2", "neighbours": {"Al": "2 at 2.65, 2 at 2.75, 2 at 2.76, 2 at 2.78, 2 at 2.82, 1 at 2.83", "W": "1 at 2.88"}, "neighbours in the perfect cell": {"Al": "6 at 2.75, 3 at 2.81", "W": "3 at 2.81"}}, {"part": "Al on W's site", "neighbours": {"Al": "2 at 2.75, 3 at 2.78, 1 at 2.81, 2 at 2.84, 1 at 2.86, 1 at 2.87, 1 at 2.89"}}, {"part": "Al on W's site", "neighbours": {"Al": "2 at 2.75, 3 at 2.78, 1 at 2.81, 2 at 2.84, 1 at 2.86, 1 at 2.87, 1 at 2.89"}}], "the parts' distances from each other, from an antisite's lattice site": [2.81, 2.81, 4.87], "structure": {"elements, in order": "Al181W34", "positions": [[-0.0082, -16.8564, -2.1841], [-0.0004, -16.9461, -6.6315], [-0.0102, -14.0381, -2.2211], [2.4745, -15.502, -6.6315], [0.843, -15.4702, -8.889], [-0.8508, -15.4096, -4.3877], [1.6105, -16.8223, -4.4141], [3.241, -16.9037, -8.8605], [-1.6331, -14.0834, -8.8493], [1.6132, -14.0781, -4.3717], [0.0018, -16.8803, -11.0746], [-0.0005, -16.8661, -15.461], [-0.0096, -14.0679, -11.0439], [2.4323, -15.4614, -15.4602], [0.8197, -15.4353, 0.004], [-0.8233, -15.4457, -13.2627], [1.6459, -16.8733, -13.2618], [3.2284, -16.8651, 0.0081], [-1.6125, -14.0706, 0.0037], [1.6087, -14.0771, -13.2603], [-2.4362, -12.6483, -2.1898], [-2.4522, -9.831, -6.6104], [-2.4495, -9.8418, -2.2066], [0.0187, -11.2342, -6.6252], [-1.5707, -11.2833, -8.8435], [-3.2747, -11.2399, -4.4012], [-0.8185, -12.5861, -4.407], [0.7802, -12.6662, -8.8993], [-4.0323, -9.8994, -8.8629], [-0.8408, -9.8586, -4.3512], [-2.4335, -12.6531, -11.0607], [-2.4361, -12.6514, -15.459], [-2.4241, -9.8571, -11.0294], [-0.0009, -11.2454, -15.4589], [-1.6159, -11.2247, 0.0124], [-3.2534, -11.2285, -13.2542], [-0.7905, -12.6544, -13.2629], [0.7891, -12.6506, 0.0138], [-4.0497, -9.8575, 0.0122], [-0.8229, -9.8587, -13.2642], [-4.8794, -8.4256, -2.176], [-4.9375, -8.3948, -6.6189], [2.4239, -18.2581, -2.1927], [-2.4494, -6.9736, -6.6189], [-4.0249, -7.0615, -8.8363], [1.5914, -19.6218, -4.392], [-3.2376, -8.4023, -4.3615], [-1.647, -8.4313, -8.8788], [0.8449, -18.3289, -8.8585], [-3.2801, -5.6088, -4.39], [-4.8638, -8.4463, -11.0664], [-4.8685, -8.4347, -15.4569], [2.4421, -18.2898, -11.0578], [-2.4355, -7.0303, -15.4576], [-4.0515, -7.0053, 0.0113], [1.6155, -19.6667, -13.2567], [-3.2192, -8.4398, -13.2545], [-1.6484, -8.4356, 0.0099], [0.8181, -18.2855, 0.0063], [-3.2531, -5.6389, -13.2586], [2.4396, -12.6518, -2.1669], [2.4925, -12.6197, -6.6266], [2.4392, -9.8376, -2.1943], [4.8752, -11.2369, -6.6261], [3.2565, -11.2089, -8.8527], [1.6016, -11.2533, -4.3882], [4.1037, -12.649, -4.3972], [5.643, -12.6508, -8.8362], [0.7935, -9.8538, -8.8622], [4.0447, -9.8608, -4.4165], [2.4395, -12.6528, -11.0822], [2.4371, -12.6511, -15.4588], [2.4383, -9.8361, -11.0561], [4.8723, -11.2433, -15.4597], [3.2574, -11.2238, 0.0079], [1.6188, -11.2269, -13.2675], [4.0821, -12.6527, -13.2587], [5.6641, -12.6458, 0.005], [0.825, -9.8519, 0.0171], [4.0516, -9.8561, -13.2556], [0.0005, -8.4284, -2.1682], [0.0557, -8.3992, -6.6237], [-0.0044, -5.6233, -2.2023], [2.4446, -7.0269, -6.6244], [0.8359, -6.9891, -8.8533], [-0.8522, -7.0374, -4.4053], [1.6596, -8.4427, -4.3977], [3.2211, -8.4343, -8.8339], [-1.6035, -5.6322, -8.858], [1.6041, -5.6551, -4.4143], [0.0014, -8.4287, -11.0836], [0.0007, -8.4312, -15.4591], [0.0086, -5.6158, -11.0547], [2.4376, -7.0262, -15.4582], [0.8218, -7.0058, 0.0082], [-0.8203, -7.0052, -13.2633], [1.6469, -8.4344, -13.2583], [3.2285, -8.4305, 0.0052], [-1.6126, -5.6395, 0.0116], [1.6188, -5.6392, -13.2555], [-2.4289, -4.2125, -2.186], [-2.4279, -4.213, -6.6252], [4.8793, -14.0521, -2.1958], [0.0031, -2.8095, -6.6253], [-1.6218, -2.7889, -8.8327], [4.059, -15.44, -4.3925], [-0.7915, -4.2269, -4.4178], [0.7955, -4.2072, -8.8288], [3.2177, -14.0868, -8.8451], [-0.8111, -1.4243, -4.4217], [-2.428, -4.2141, -11.0645], [-2.4315, -4.215, -15.459], [4.8662, -14.0596, -11.0481], [0.0051, -2.8082, -15.459], [-1.6061, -2.791, 0.0069], [4.0481, -15.4441, -13.2621], [-0.7855, -4.2122, -13.2574], [0.7913, -4.2145, 0.0027], [3.2616, -14.0751, 0.0128], [-0.8197, -1.4242, -13.2532], [4.8703, -8.434, -2.2017], [4.8701, -8.4332, -6.6252], [-2.4419, -18.2744, -2.1989], [-0.0128, -19.6861, -6.6252], [-1.6188, -19.6487, -8.8422], [4.0552, -7.0088, -4.4116], [-0.7834, -21.0956, -4.4082], [0.7756, -21.1004, -8.858], [3.2668, -5.6236, -8.8377], [-0.8435, -18.2961, -4.3925], [4.8694, -8.4326, -11.0488], [4.8703, -8.433, -15.459], [-2.4326, -18.2701, -11.046], [-0.001, -19.6792, -15.459], [-1.6166, -19.6588, 0.0025], [4.0511, -7.0105, -13.2519], [-0.7912, -21.0886, -13.2531], [0.7874, -21.0847, 0.0068], [3.2532, -5.6368, 0.0041], [-0.824, -18.2937, -13.2573], [2.4296, -4.2206, -2.202], [2.4236, -4.2219, -6.6243], [-4.8469, -14.06, -2.2102], [-2.497, -15.4273, -6.6366], [-4.063, -15.428, -8.8465], [1.6229, -2.8048, -4.4153], [-3.2385, -16.8593, -4.4045], [-1.6292, -16.8349, -8.8385], [0.8169, -1.4091, -8.8353], [-3.2058, -14.025, -4.4933], [2.4362, -4.2146, -11.0483], [2.434, -4.2142, -15.4578], [-4.8615, -14.0349, -11.0404], [-2.4352, -15.4606, -15.4609], [-4.0497, -15.4445, 0.0041], [1.6179, -2.7892, -13.2474], [-3.2275, -16.8694, -13.2566], [-1.6469, -16.8652, 0.0062], [0.828, -1.421, -0.0031], [-3.2582, -14.0713, -13.2574], [0.0027, 0.0003, -2.2022], [-0.0099, -0.007, -6.6263], [0.0036, -22.4896, -2.2045], [-4.8705, -11.3163, -6.614], [-6.4814, -11.2425, -8.846], [6.5017, -11.2265, -4.4128], [-5.654, -12.6721, -4.4041], [-4.0106, -12.6312, -8.7573], [5.6962, -9.8511, -8.8389], [-5.6556, -9.8609, -4.412], [-0.0058, -0.0024, -11.0485], [0.0019, -0.0017, -15.4601], [-0.0048, -22.4956, -11.0516], [-4.8686, -11.246, -15.4571], [-6.4848, -11.2278, 0.0061], [6.4833, -11.2316, -13.2546], [-5.6618, -12.6522, -13.2547], [-4.0768, -12.6534, 0.0068], [5.6927, -9.8537, 0.0015], [-5.6908, -9.861, -13.2568], [-0.0016, -14.0756, -6.6404], [2.446, -15.4596, -2.1869], [0.0005, -14.0578, -15.4604], [2.4463, -15.4802, -11.0696], [0.0126, -11.2281, -2.1628], [-2.4359, -9.838, -15.4575], [0.0208, -11.2424, -11.0875], [2.4291, -18.2763, -6.6252], [-2.4447, -7.0087, -2.1808], [2.4326, -18.2741, -15.4589], [-2.4271, -7.0193, -11.0635], [2.3968, -9.8612, -6.6252], [4.8703, -11.2404, -2.2054], [2.4399, -9.8362, -15.4589], [4.8691, -11.2444, -11.0467], [-0.0156, -5.6516, -6.6287], [2.435, -7.0284, -2.2037], [0.0037, -5.6205, -15.4586], [2.439, -7.0294, -11.045], [4.8362, -14.0552, -6.6218], [0.004, -2.8099, -2.2138], [4.8727, -14.0539, -15.4593], [0.003, -2.8084, -11.0368], [-2.4234, -18.2486, -6.6215], [-0.0049, -19.6774, -2.1982], [-2.4345, -18.274, -15.4596], [-0.0014, -19.6835, -11.0523], [-4.9278, -14.09, -6.6254], [-2.445, -15.4654, -2.1967], [-4.8711, -14.0572, -15.459], [-2.4445, -15.4687, -11.0623], [0.0268, -22.4925, -6.629], [-4.8802, -11.25, -2.1882], [-0.0008, -22.4893, -15.4583], [-4.8776, -11.2522, -11.0538]]}}}, {"form": 2, "energy, eV": {"r²SCAN": 0.25, "PBEsol": 0.19, "RPBE": 0.21}, "in r²SCAN": {"parts": ["W vacancy", "Al on W's site"], "the parts' distances from each other, from an antisite's lattice site": [4.87]}}, {"form": 3, "energy, eV": {"r²SCAN": 0.42, "PBEsol": 0.33, "RPBE": 0.38}, "in r²SCAN": {"parts": [{"part": "Al vacancy", "site's multiplicity and symmetry": "6, .2."}, "Al on W's site", "Al on W's site"], "the parts' distances from each other, from an antisite's lattice site": [2.74, 2.74, 5.24]}}, {"form": 4, "energy, eV": {"r²SCAN": 0.62, "PBEsol": 0.52, "RPBE": 0.55}, "in r²SCAN": {"parts": [{"part": "Al vacancy", "site's multiplicity and symmetry": "6, .2."}, "Al on W's site", "Al on W's site"], "the parts' distances from each other, from an antisite's lattice site": [2.74, 3.93, 5.24]}}, {"form": 5, "energy, eV": {"r²SCAN": 0.71, "PBEsol": 0.62, "RPBE": 0.63}, "in r²SCAN": {"parts": [{"part": "Al vacancy", "site's multiplicity and symmetry": "6, .2."}, "Al on W's site", "Al on W's site"], "the parts' distances from each other, from an antisite's lattice site": [2.74, 3.93, 4.87]}}, {"form": 6, "energy, eV": {"r²SCAN": 0.87, "PBEsol": 0.77, "RPBE": 0.77}, "in r²SCAN": {"parts": [{"part": "Al vacancy", "site's multiplicity and symmetry": "2, 3.2"}, "Al on W's site", "Al on W's site"], "the parts' distances from each other, from an antisite's lattice site": [4.42, 2.81, 5.24]}}, {"form": 7, "energy, eV": {"r²SCAN": 1.98, "PBEsol": 1.81, "RPBE": 1.8}, "in r²SCAN": {"parts": [{"part": "Al vacancy", "site's multiplicity and symmetry": "6, .2."}, "Al on W's site", "Al on W's site", "Al on W's site", {"part": "W on Al's site", "site's multiplicity and symmetry": "6, .2."}], "the parts' distances from each other, from an antisite's lattice site": [4.82, 2.74, 2.74, 2.79, 5.24, 4.87, 2.74, 5.24, 2.74, 3.93]}}, {"form": 8, "energy, eV": {"r²SCAN": 2.03, "PBEsol": 1.85, "RPBE": 1.82}, "in r²SCAN": {"parts": ["W vacancy", "Al on W's site", "Al on W's site", {"part": "W on Al's site", "site's multiplicity and symmetry": "6, .2."}], "the parts' distances from each other, from an antisite's lattice site": [5.24, 4.87, 2.74, 5.24, 2.74, 3.93]}}, {"form": 9, "energy, eV": {"r²SCAN": 2.12, "PBEsol": 1.95, "RPBE": 1.93}, "in r²SCAN": {"parts": ["W vacancy", "Al on W's site", "Al on W's site", {"part": "W on Al's site", "site's multiplicity and symmetry": "6, .2."}], "the parts' distances from each other, from an antisite's lattice site": [5.24, 5.24, 2.74, 4.87, 2.74, 3.93]}}, {"form": 10, "energy, eV": {"r²SCAN": 2.17, "PBEsol": 1.96, "RPBE": 1.93}, "in r²SCAN": {"parts": [{"part": "Al vacancy", "site's multiplicity and symmetry": "6, .2."}, "Al on W's site", "Al on W's site", "Al on W's site", {"part": "W on Al's site", "site's multiplicity and symmetry": "6, .2."}], "the parts' distances from each other, from an antisite's lattice site": [3.93, 2.74, 4.82, 2.79, 5.24, 4.87, 2.74, 5.24, 2.74, 3.93]}}, {"form": 11, "energy, eV": {"r²SCAN": 2.3, "PBEsol": 2.09, "RPBE": 2.06}, "in r²SCAN": {"parts": [{"part": "Al vacancy", "site's multiplicity and symmetry": "2, 3.2"}, "Al on W's site", "Al on W's site", "Al on W's site", {"part": "W on Al's site", "site's multiplicity and symmetry": "6, .2."}], "the parts' distances from each other, from an antisite's lattice site": [2.81, 4.42, 2.81, 2.74, 5.24, 4.87, 2.74, 5.24, 2.74, 3.93]}}, {"form": 12, "energy, eV": {"r²SCAN": 2.49, "PBEsol": 2.27, "RPBE": 2.22}, "in r²SCAN": {"parts": ["W vacancy", "Al on W's site", "Al on W's site", {"part": "W on Al's site", "site's multiplicity and symmetry": "2, 3.2"}], "the parts' distances from each other, from an antisite's lattice site": [5.24, 4.87, 2.81, 5.24, 4.42, 2.81]}}, {"form": 13, "energy, eV": {"r²SCAN": 2.54, "PBEsol": 2.31, "RPBE": 2.27}, "in r²SCAN": {"parts": ["W vacancy", "Al on W's site", "Al on W's site", {"part": "W on Al's site", "site's multiplicity and symmetry": "2, 3.2"}], "the parts' distances from each other, from an antisite's lattice site": [5.24, 4.87, 2.81, 5.24, 4.42, 2.81]}}, {"form": 14, "energy, eV": {"r²SCAN": 2.56, "PBEsol": 2.34, "RPBE": 2.31}, "in r²SCAN": {"parts": [{"part": "Al vacancy", "site's multiplicity and symmetry": "6, .2."}, "Al on W's site", "Al on W's site", "Al on W's site", {"part": "W on Al's site", "site's multiplicity and symmetry": "2, 3.2"}], "the parts' distances from each other, from an antisite's lattice site": [2.74, 2.74, 3.93, 2.74, 5.24, 4.87, 2.81, 5.24, 4.42, 2.81]}}, {"form": 15, "energy, eV": {"r²SCAN": 2.63, "PBEsol": 2.43, "RPBE": 2.37}, "in r²SCAN": {"parts": [{"part": "Al vacancy", "site's multiplicity and symmetry": "2, 3.2"}, "Al on W's site", "Al on W's site", "Al on W's site", {"part": "W on Al's site", "site's multiplicity and symmetry": "2, 3.2"}], "the parts' distances from each other, from an antisite's lattice site": [2.81, 5.24, 2.81, 2.81, 5.24, 4.87, 2.81, 5.24, 4.42, 2.81]}}], "hops, with energies likewise": [{"hop": 1, "from form": 5, "to form": 2, "moves": ["Al goes 2.74 Å, from W's site to Al's site"], "saddle, eV": {"r²SCAN": 1.47, "PBEsol": 1.26, "RPBE": 1.23}}, {"hop": 2, "from form": 6, "to form": 3, "moves": ["Al goes 2.73 Å, from Al's site to Al's site"], "saddle, eV": {"r²SCAN": 1.66, "PBEsol": 1.43, "RPBE": 1.42}}, {"hop": 3, "from form": 4, "to form": 4, "moves": ["Al goes 2.76 Å along about ⟨120⟩, from Al's site to Al's site"], "saddle, eV": {"r²SCAN": 1.65, "PBEsol": 1.45, "RPBE": 1.43}}, {"hop": 4, "from form": 7, "to form": 9, "moves": ["Al goes 2.46 Å, from W's site to Al's site"], "saddle, eV": {"r²SCAN": 2.45, "PBEsol": 2.16, "RPBE": 2.13}}, {"hop": 5, "from form": 10, "to form": 11, "moves": ["Al goes 2.13 Å along about ⟨11-1⟩, from Al's site to Al's site"], "saddle, eV": {"r²SCAN": 2.5, "PBEsol": 2.2, "RPBE": 2.17}}, {"hop": 6, "from form": 9, "to form": 10, "moves": ["Al goes 2.55 Å, from Al's site to W's site"], "saddle, eV": {"r²SCAN": 2.67, "PBEsol": 2.36, "RPBE": 2.3}}, {"hop": 7, "from form": 11, "to form": 8, "moves": ["Al goes 2.56 Å along about ⟨1-10⟩, from W's site to Al's site"], "saddle, eV": {"r²SCAN": 2.7, "PBEsol": 2.4, "RPBE": 2.35}}, {"hop": 8, "from form": 11, "to form": 7, "moves": ["Al goes 2.49 Å, from Al's site to Al's site"], "saddle, eV": {"r²SCAN": 2.81, "PBEsol": 2.5, "RPBE": 2.47}}, {"hop": 9, "from form": 14, "to form": 12, "moves": ["Al goes 2.55 Å, from W's site to Al's site"], "saddle, eV": {"r²SCAN": 3.14, "PBEsol": 2.81, "RPBE": 2.75}}, {"hop": 10, "from form": 15, "to form": 13, "moves": ["Al goes 2.65 Å along about ⟨1-10⟩, from W's site to Al's site"], "saddle, eV": {"r²SCAN": 3.21, "PBEsol": 2.87, "RPBE": 2.78}}, {"hop": 11, "from form": 12, "to form": 15, "moves": ["Al goes 2.62 Å along about ⟨120⟩, from Al's site to W's site"], "saddle, eV": {"r²SCAN": 3.22, "PBEsol": 2.89, "RPBE": 2.8}}, {"hop": 12, "from form": 2, "to form": 5, "moves": ["Al goes 3.9 Å, from Al's site to W's site"], "saddle, eV": {"r²SCAN": 3.76, "PBEsol": 3.47, "RPBE": 3.26}}, {"hop": 13, "from form": 11, "to form": 14, "moves": ["W goes 2.87 Å, from Al's site to Al's site"], "saddle, eV": {"r²SCAN": 4.43, "PBEsol": 4.13, "RPBE": 4.04}}, {"hop": 14, "from form": 13, "to form": 6, "moves": ["W goes 2.97 Å along about ⟨210⟩, from Al's site to W's site"], "saddle, eV": {"r²SCAN": 4.69, "PBEsol": 4.34, "RPBE": 4.23}, "r²SCAN Vineyard prefactor from form 1, THz": 990.0}, {"hop": 15, "from form": 8, "to form": 4, "moves": ["W goes 2.99 Å, from Al's site to W's site"], "saddle, eV": {"r²SCAN": 4.69, "PBEsol": 4.35, "RPBE": 4.24}, "r²SCAN Vineyard prefactor from form 1, THz": 530.0}, {"hop": 16, "from form": 6, "to form": 12, "moves": ["W goes 2.99 Å along about ⟨1-10⟩, from W's site to Al's site"], "saddle, eV": {"r²SCAN": 4.7, "PBEsol": 4.37, "RPBE": 4.26}, "r²SCAN Vineyard prefactor from form 1, THz": 950.0}, {"hop": 17, "from form": 5, "to form": 9, "moves": ["W goes 2.94 Å, from W's site to Al's site"], "saddle, eV": {"r²SCAN": 4.76, "PBEsol": 4.41, "RPBE": 4.3}, "r²SCAN Vineyard prefactor from form 1, THz": 870.0}], "directions": {"in the basal plane": {"the hops in one period of r²SCAN's route, each in some orientation and sense": [16, 11, 10, 14, 2, 2, 16, 11, 10, 14, 2, 2], "limiting hop": {"r²SCAN": 16, "PBEsol": 16, "RPBE": 16}, "migration barrier, eV": {"r²SCAN": 4.7, "PBEsol": 4.37, "RPBE": 4.26, "spread": "0.44 eV, or 10% of their mean size"}, "form 1 isn't on this route, whose barrier from its own lowest form is, in eV": {"r²SCAN": 4.28, "PBEsol": 4.04, "RPBE": 3.88}, "each method's limiting saddle over the plain Al antisite with a vacancy, eV": {"r²SCAN": 4.45, "PBEsol": 4.19, "RPBE": 4.05}, "activation energy, with its formation, eV": {"r²SCAN": 7.86, "PBEsol": 7.66, "RPBE": 7.04, "spread": "0.82 eV, or 11% of their mean size"}, "r²SCAN migration volume": 4.9, "r²SCAN barrier in the fixed cell, with the structures' own k-points and smearing, eV": {"our DFT code": 4.64, "VASP's single points on our DFT code's structures": 4.64}, "rates": {"r²SCAN unstable mode, i THz": 3.0, "r²SCAN Vineyard prefactor from form 1, in the fixed cell, THz": 950.0, "prefactor with thermal expansion, as used, THz": 4600.0, "log10 of the passages over one such saddle each way, per second, over the number of defects in the lowest form": {"100 °C": {"r²SCAN": -47.8, "PBEsol": -43.4, "RPBE": -41.9, "spread": 5.9}, "300 °C": {"r²SCAN": -25.7, "PBEsol": -22.8, "RPBE": -21.8, "spread": 3.9}, "400 °C": {"r²SCAN": -19.5, "PBEsol": -17.1, "RPBE": -16.2, "spread": 3.3}}}, "log10 of the defect's own diffusion coefficient at 300 °C, in cm²/s": {"r²SCAN": -41.0, "PBEsol": -38.1, "RPBE": -37.1}, "limiting saddle, in r²SCAN": {"moving atoms": [{"element": "W", "off the straight line": 0.13, "neighbours": {"Al": "1 at 2.53, 1 at 2.56, 2 at 2.60, 1 at 2.77, 1 at 2.86, 1 at 2.91, 1 at 3.01"}, "moment": 0.6}], "structure": {"elements, in order": "Al181W34", "positions": [[-0.0039, -16.8509, -2.1842], [0.0231, -16.9587, -6.6198], [-0.0245, -14.0079, -2.2523], [2.4982, -15.5207, -6.6148], [0.8639, -15.5186, -8.8472], [-0.8464, -15.3983, -4.3841], [1.6135, -16.8216, -4.4138], [3.2593, -16.9389, -8.8545], [-1.5962, -14.1434, -8.9322], [1.6003, -14.0538, -4.3898], [0.004, -16.911, -11.0724], [0.0094, -16.8738, -15.4741], [0.0153, -14.1582, -11.0456], [2.4229, -15.4578, -15.4638], [0.8134, -15.425, -0.0147], [-0.8313, -15.4778, -13.2899], [1.6445, -16.876, -13.2554], [3.2217, -16.8571, 0.0062], [-1.6127, -14.0575, -0.0228], [1.5932, -14.0632, -13.2648], [-2.4151, -12.612, -2.2592], [-1.7164, -11.3951, -9.0061], [-2.4424, -9.8232, -2.2345], [0.7264, -12.6097, -8.7085], [-2.5052, -12.7727, -6.7257], [-3.191, -11.1039, -4.5351], [-0.8258, -12.4502, -4.5385], [0.0178, -11.2584, -11.0823], [-4.0592, -9.904, -8.7795], [-0.7493, -9.7641, -4.2907], [-2.5291, -12.7626, -11.1319], [-2.4375, -12.6545, -15.5007], [-2.5109, -9.7861, -11.0423], [-0.0045, -11.2439, -15.4407], [-1.6159, -11.2158, -0.0087], [-3.2224, -11.2203, -13.2567], [-0.7828, -12.6813, -13.3021], [0.7893, -12.646, -0.0015], [-4.0449, -9.8515, -0.0077], [-0.854, -9.8528, -13.2773], [-4.8681, -8.4156, -2.1979], [-4.9375, -8.3984, -6.6079], [2.4242, -18.2521, -2.1926], [-2.4013, -6.9795, -6.5909], [-3.9932, -7.1063, -8.8073], [1.5948, -19.6148, -4.3861], [-3.1977, -8.3991, -4.4212], [-1.6399, -8.5725, -8.7302], [0.8578, -18.3557, -8.8578], [-3.2779, -5.6021, -4.3841], [-4.891, -8.4425, -11.049], [-4.8713, -8.4365, -15.4745], [2.4441, -18.3055, -11.0488], [-2.4335, -7.0208, -15.4639], [-4.0465, -6.9998, 0.0029], [1.6115, -19.6676, -13.2571], [-3.2395, -8.4133, -13.2761], [-1.6457, -8.4284, -0.0017], [0.8255, -18.2853, 0.0018], [-3.2558, -5.6382, -13.2492], [2.4347, -12.632, -2.2004], [2.4613, -12.6054, -6.5785], [2.4449, -9.842, -2.194], [4.8593, -11.2291, -6.6198], [3.1705, -11.2019, -8.8208], [1.5332, -11.2146, -4.4651], [4.1073, -12.6387, -4.3963], [5.6045, -12.6497, -8.8261], [0.6938, -9.895, -8.6421], [4.0566, -9.859, -4.4073], [2.4817, -12.7054, -11.0376], [2.435, -12.6478, -15.4903], [2.4725, -9.7928, -11.0276], [4.8761, -11.243, -15.4649], [3.2625, -11.2194, -0.0014], [1.6275, -11.2138, -13.2885], [4.0962, -12.6513, -13.2613], [5.6682, -12.6433, 0.0022], [0.8304, -9.8513, 0.0172], [4.0595, -9.8556, -13.2616], [0.0311, -8.4, -2.15], [0.129, -8.2923, -6.5121], [0.0125, -5.6027, -2.1883], [2.4852, -6.9972, -6.5996], [0.8607, -6.983, -8.8054], [-0.825, -6.9725, -4.3766], [1.708, -8.4024, -4.3569], [3.1931, -8.4329, -8.8021], [-1.5879, -5.6875, -8.8295], [1.6295, -5.6239, -4.3986], [-0.0004, -8.368, -10.9664], [-0.005, -8.4287, -15.4712], [0.0052, -5.6221, -11.0393], [2.4341, -7.0362, -15.4525], [0.8335, -6.9942, 0.0206], [-0.8345, -6.9998, -13.2496], [1.6146, -8.4665, -13.2359], [3.2335, -8.4304, 0.0058], [-1.6095, -5.634, 0.0106], [1.6038, -5.6604, -13.2567], [-2.4268, -4.2048, -2.182], [-2.4169, -4.219, -6.6132], [4.883, -14.0423, -2.1964], [-0.0004, -2.8035, -6.6183], [-1.6289, -2.8079, -8.8239], [4.063, -15.4255, -4.3889], [-0.7836, -4.1996, -4.4052], [0.7927, -4.2083, -8.8253], [3.2184, -14.1061, -8.8026], [-0.8057, -1.4067, -4.4114], [-2.4253, -4.2312, -11.0521], [-2.4384, -4.2095, -15.4596], [4.8688, -14.0733, -11.0359], [-0.0043, -2.8065, -15.4599], [-1.6064, -2.7832, 0.0069], [4.0385, -15.4425, -13.2544], [-0.794, -4.2126, -13.2556], [0.7949, -4.2037, 0.0112], [3.256, -14.068, -0.0001], [-0.8194, -1.4307, -13.2575], [4.8793, -8.4337, -2.1996], [4.868, -8.4347, -6.6061], [-2.429, -18.2688, -2.1934], [-0.0056, -19.6945, -6.6214], [-1.6222, -19.6667, -8.8392], [4.0828, -7.0007, -4.3944], [-0.7701, -21.0923, -4.4008], [0.7525, -21.1101, -8.8609], [3.2722, -5.6314, -8.8351], [-0.8276, -18.294, -4.3856], [4.8637, -8.4312, -11.044], [4.8747, -8.436, -15.4705], [-2.4388, -18.2866, -11.0478], [0.0027, -19.6829, -15.4624], [-1.6136, -19.6572, 0.0006], [4.0389, -7.0307, -13.2532], [-0.7941, -21.0946, -13.2558], [0.7934, -21.0855, -0.0043], [3.2629, -5.634, 0.0112], [-0.8297, -18.3021, -13.2584], [2.4439, -4.2054, -2.1907], [2.4291, -4.2092, -6.6196], [-4.8419, -14.0436, -2.2096], [-2.478, -15.508, -6.6411], [-4.0651, -15.4593, -8.8663], [1.633, -2.7847, -4.4152], [-3.2251, -16.8658, -4.391], [-1.607, -16.8664, -8.8542], [0.7848, -1.4249, -8.8271], [-3.206, -14.0545, -4.4197], [2.4295, -4.2392, -11.0609], [2.4318, -4.2221, -15.4634], [-4.9036, -14.0838, -11.0674], [-2.4372, -15.4704, -15.4825], [-4.0464, -15.4354, 0.0011], [1.5975, -2.8144, -13.2665], [-3.2397, -16.8956, -13.2647], [-1.6407, -16.8639, 0.0054], [0.8306, -1.4177, -0.0026], [-3.2824, -14.1315, -13.3042], [0.0186, 0.0101, -2.2036], [-0.0198, -0.0013, -6.6195], [0.0198, -22.4816, -2.2131], [-4.9283, -11.2908, -6.6383], [-6.5401, -11.2341, -8.8643], [6.5117, -11.2138, -4.4134], [-5.6199, -12.6416, -4.4101], [-4.1694, -12.673, -8.8567], [5.6546, -9.8525, -8.8363], [-5.6197, -9.8437, -4.4321], [-0.0188, -0.0091, -11.0539], [0.0044, 0.0, -15.4646], [-0.0227, -22.499, -11.0559], [-4.8608, -11.2475, -15.4647], [-6.4701, -11.2245, -0.003], [6.4811, -11.2352, -13.2517], [-5.6515, -12.6534, -13.259], [-4.0635, -12.6466, -0.0181], [5.7075, -9.852, -0.005], [-5.6857, -9.8674, -13.2523], [0.0129, -14.1181, -6.6159], [2.4404, -15.4486, -2.2001], [-0.0091, -14.0687, -15.4841], [2.4333, -15.4727, -11.049], [0.0238, -11.2196, -2.1644], [-2.4414, -9.8313, -15.477], [-1.1764, -10.5325, -6.6945], [2.4425, -18.2892, -6.622], [-2.4353, -7.0011, -2.1887], [2.4356, -18.2723, -15.4563], [-2.4218, -7.0451, -11.0408], [2.422, -9.8271, -6.576], [4.8784, -11.2385, -2.2059], [2.4481, -9.8354, -15.4653], [4.831, -11.2551, -11.0372], [0.0159, -5.5929, -6.6105], [2.4515, -7.0087, -2.1871], [-0.0032, -5.6192, -15.4523], [2.4303, -7.0372, -11.0427], [4.8465, -14.0505, -6.6133], [0.0157, -2.7994, -2.2118], [4.8647, -14.0514, -15.4564], [-0.0048, -2.8184, -11.0334], [-2.4057, -18.2494, -6.6216], [-0.0021, -19.6727, -2.1912], [-2.4327, -18.2795, -15.456], [-0.0087, -19.6938, -11.0594], [-4.8654, -14.0699, -6.6306], [-2.4349, -15.4668, -2.1903], [-4.8751, -14.0568, -15.4687], [-2.4458, -15.4893, -11.0898], [0.0019, -22.4916, -6.6362], [-4.8602, -11.2381, -2.21], [0.0058, -22.494, -15.456], [-4.8668, -11.254, -11.0456]]}}}, "along c": {"the hops in one period of r²SCAN's route, each in some orientation and sense": [17, 4, 8, 7, 15, 3, 15, 7, 8, 4, 17, 1, 12, 17, 4, 8, 13, 9, 16, 14, 10, 11, 16, 2, 2, 16, 9, 13, 8, 4, 17, 1, 12], "limiting hop": {"r²SCAN": 17, "PBEsol": 17, "RPBE": 17}, "migration barrier, eV": {"r²SCAN": 4.76, "PBEsol": 4.41, "RPBE": 4.3, "spread": "0.46 eV, or 10% of their mean size"}, "form 1 isn't on this route, whose barrier from its own lowest form is, in eV": {"r²SCAN": 4.52, "PBEsol": 4.23, "RPBE": 4.1}, "activation energy, with its formation, eV": {"r²SCAN": 7.93, "PBEsol": 7.7, "RPBE": 7.09, "spread": "0.84 eV, or 11% of their mean size"}, "r²SCAN migration volume": 3.5, "r²SCAN barrier in the fixed cell, with the structures' own k-points and smearing, eV": {"our DFT code": 4.74, "VASP's single points on our DFT code's structures": 4.74}, "rates": {"r²SCAN unstable mode, i THz": 2.7, "r²SCAN Vineyard prefactor from form 1, in the fixed cell, THz": 870.0, "prefactor with thermal expansion, as used, THz": 2800.0, "log10 of the passages over one such saddle each way, per second, over the number of defects in the lowest form": {"100 °C": {"r²SCAN": -48.9, "PBEsol": -44.2, "RPBE": -42.7, "spread": 6.2}, "300 °C": {"r²SCAN": -26.4, "PBEsol": -23.4, "RPBE": -22.4, "spread": 4.0}, "400 °C": {"r²SCAN": -20.2, "PBEsol": -17.6, "RPBE": -16.8, "spread": 3.4}}}, "log10 of the defect's own diffusion coefficient at 300 °C, in cm²/s": {"r²SCAN": -41.5, "PBEsol": -38.4, "RPBE": -37.4}, "limiting saddle, in r²SCAN": {"moving atoms": [{"element": "W", "off the straight line": 0.2, "neighbours": {"Al": "1 at 2.50, 1 at 2.53, 2 at 2.63, 1 at 2.89, 1 at 2.90, 1 at 3.03, 1 at 3.05, 1 at 3.12"}}], "structure": {"elements, in order": "Al181W34", "positions": [[-0.0056, -16.8623, -2.1775], [0.0228, -16.9625, -6.6271], [-0.0099, -14.042, -2.224], [2.4993, -15.5284, -6.6217], [0.8455, -15.5087, -8.8715], [-0.845, -15.4291, -4.3811], [1.6249, -16.8369, -4.4126], [3.2488, -16.9256, -8.8624], [-1.5518, -13.9196, -8.9405], [1.619, -14.0806, -4.3799], [-0.011, -16.8584, -11.0739], [-0.0065, -16.8651, -15.4569], [-0.0321, -13.9849, -11.0315], [2.4197, -15.4495, -15.4575], [0.817, -15.4405, 0.0002], [-0.8275, -15.421, -13.254], [1.6336, -16.8503, -13.2512], [3.2253, -16.8578, 0.0126], [-1.6157, -14.0762, -0.0003], [1.5634, -14.0212, -13.2459], [-2.432, -12.6412, -2.1675], [-2.4377, -12.6249, -6.6658], [-2.439, -9.8267, -2.2049], [-0.033, -11.2213, -6.8697], [-2.4654, -9.8075, -6.6182], [-3.2724, -11.198, -4.3583], [-0.8022, -12.5913, -4.4133], [0.978, -12.7963, -8.8046], [-4.0606, -9.9114, -8.8775], [-0.8193, -9.8534, -4.375], [-2.565, -12.6777, -11.1125], [-2.4278, -12.6576, -15.4786], [-2.5661, -9.8425, -11.0559], [-0.0045, -11.2484, -15.4278], [-1.615, -11.2207, 0.0115], [-3.2773, -11.2292, -13.2812], [-0.7647, -12.6297, -13.258], [0.7875, -12.647, 0.0028], [-4.0526, -9.854, 0.0106], [-0.8462, -9.9279, -13.2361], [-4.874, -8.4222, -2.1751], [-4.9413, -8.3795, -6.6151], [2.4309, -18.2568, -2.193], [-2.4175, -6.9765, -6.629], [-3.9843, -7.1042, -8.8412], [1.5987, -19.6252, -4.3909], [-3.2258, -8.398, -4.3805], [-1.5833, -8.6554, -8.9131], [0.8596, -18.3346, -8.8684], [-3.2653, -5.6118, -4.3965], [-4.9015, -8.4291, -11.0738], [-4.8793, -8.4284, -15.4613], [2.433, -18.2856, -11.0567], [-2.4395, -7.0252, -15.4593], [-4.0517, -7.0002, 0.0107], [1.6055, -19.649, -13.2592], [-3.232, -8.4302, -13.2675], [-1.6475, -8.4271, 0.0099], [0.8202, -18.2865, 0.0059], [-3.2616, -5.6335, -13.2558], [2.4367, -12.6471, -2.1802], [2.5146, -12.6082, -6.5894], [2.4353, -9.844, -2.204], [4.8974, -11.229, -6.6165], [3.2716, -11.2014, -8.822], [1.5762, -11.2439, -4.4267], [4.1143, -12.64, -4.3942], [5.6432, -12.6578, -8.8273], [0.9535, -9.7226, -8.7811], [4.058, -9.8602, -4.4062], [2.472, -12.6592, -11.0799], [2.4254, -12.6427, -15.4728], [2.4638, -9.8325, -11.05], [4.8687, -11.2489, -15.4734], [3.2556, -11.2289, -0.0049], [1.5788, -11.2026, -13.2641], [4.0976, -12.6546, -13.2748], [5.658, -12.6491, 0.0011], [0.8208, -9.8568, 0.0065], [4.0496, -9.8635, -13.2777], [0.0016, -8.4287, -2.1728], [0.0637, -8.365, -6.6095], [-0.0001, -5.623, -2.1974], [2.4571, -7.0002, -6.6136], [0.8162, -6.9777, -8.8257], [-0.8419, -7.0242, -4.4062], [1.6708, -8.4319, -4.3968], [3.2755, -8.3875, -8.8007], [-1.5986, -5.6799, -8.8474], [1.615, -5.6357, -4.411], [-0.0491, -8.5113, -11.0451], [-0.011, -8.4511, -15.4631], [-0.0094, -5.648, -11.0456], [2.4225, -7.0444, -15.4532], [0.8205, -7.0136, 0.0115], [-0.8368, -7.0193, -13.2489], [1.6119, -8.5013, -13.2337], [3.2256, -8.432, -0.0036], [-1.6155, -5.6378, 0.0122], [1.5964, -5.6725, -13.2475], [-2.4293, -4.2141, -2.1834], [-2.4161, -4.219, -6.6231], [4.878, -14.052, -2.1929], [0.0182, -2.7984, -6.6217], [-1.5981, -2.8128, -8.8187], [4.0691, -15.4409, -4.3898], [-0.7841, -4.2094, -4.4142], [0.7965, -4.2113, -8.8294], [3.2806, -14.1255, -8.8119], [-0.8038, -1.4189, -4.4125], [-2.4338, -4.2182, -11.0589], [-2.4424, -4.213, -15.4526], [4.8606, -14.0664, -11.0453], [-0.0063, -2.8186, -15.4584], [-1.6096, -2.7918, 0.0073], [4.0258, -15.4336, -13.2584], [-0.8015, -4.2248, -13.2529], [0.7858, -4.2184, 0.0084], [3.2491, -14.0732, 0.0078], [-0.8283, -1.4401, -13.2636], [4.8716, -8.4323, -2.2019], [4.8888, -8.4263, -6.6085], [-2.4414, -18.2755, -2.1978], [-0.0068, -19.6883, -6.629], [-1.6039, -19.6246, -8.847], [4.059, -7.011, -4.4113], [-0.7753, -21.0928, -4.4035], [0.7767, -21.1009, -8.8697], [3.2633, -5.612, -8.842], [-0.8411, -18.3014, -4.3925], [4.8622, -8.4307, -11.0531], [4.8612, -8.4306, -15.4704], [-2.4431, -18.271, -11.0456], [-0.0096, -19.6735, -15.4609], [-1.6177, -19.6582, 0.0004], [4.0232, -7.024, -13.2469], [-0.805, -21.0776, -13.2628], [0.7834, -21.0824, 0.0031], [3.2484, -5.6439, 0.0074], [-0.8421, -18.2838, -13.2531], [2.4305, -4.2173, -2.1932], [2.4439, -4.1996, -6.6366], [-4.8602, -14.06, -2.2001], [-2.4526, -15.4626, -6.6344], [-4.0251, -15.3996, -8.8652], [1.6378, -2.7875, -4.4228], [-3.2323, -16.8752, -4.3974], [-1.6189, -16.8033, -8.8537], [0.8291, -1.4149, -8.8322], [-3.2133, -14.069, -4.4142], [2.4188, -4.229, -11.0519], [2.426, -4.2306, -15.4521], [-4.9102, -14.0679, -11.06], [-2.4396, -15.4676, -15.4645], [-4.0544, -15.4496, 0.0092], [1.5972, -2.8171, -13.2563], [-3.2433, -16.8802, -13.2556], [-1.6507, -16.8697, 0.0071], [0.8207, -1.4261, 0.0048], [-3.2793, -14.1051, -13.2713], [0.0055, 0.0018, -2.1944], [0.0061, -0.0043, -6.6254], [0.0072, -22.4858, -2.2044], [-4.8959, -11.2662, -6.6328], [-6.533, -11.236, -8.8667], [6.5136, -11.2215, -4.4103], [-5.6447, -12.6583, -4.398], [-4.0833, -12.6027, -8.8795], [5.686, -9.8441, -8.8342], [-5.6551, -9.8453, -4.4067], [-0.0312, -0.0119, -11.0596], [-0.0079, -0.0054, -15.463], [-0.031, -22.4902, -11.0597], [-4.8778, -11.2436, -15.4639], [-6.4878, -11.2251, 0.0031], [6.4834, -11.2365, -13.2541], [-5.6829, -12.6637, -13.2673], [-4.0812, -12.6493, 0.0111], [5.6879, -9.855, -0.0028], [-5.7117, -9.8499, -13.27], [0.0267, -14.1406, -6.6249], [2.4426, -15.4572, -2.1937], [-0.0114, -14.0693, -15.4929], [2.427, -15.4437, -11.0577], [0.0038, -11.2317, -2.1752], [-2.4507, -9.8338, -15.4764], [-0.7457, -11.287, -9.812], [2.4432, -18.2989, -6.6279], [-2.4391, -7.0123, -2.1886], [2.429, -18.2671, -15.4569], [-2.4385, -7.0246, -11.0619], [2.4518, -9.8274, -6.5858], [4.8756, -11.2432, -2.2091], [2.4465, -9.8387, -15.4875], [4.8419, -11.2524, -11.0477], [-0.0017, -5.6079, -6.6049], [2.4302, -7.0277, -2.207], [-0.0051, -5.6351, -15.4538], [2.4083, -7.061, -11.0316], [4.8646, -14.0537, -6.6031], [0.007, -2.8096, -2.2128], [4.862, -14.0564, -15.4666], [-0.0149, -2.8196, -11.0348], [-2.4143, -18.2427, -6.6297], [-0.0011, -19.6751, -2.2004], [-2.4459, -18.2742, -15.4576], [-0.0181, -19.678, -11.0593], [-4.8135, -14.022, -6.6379], [-2.4421, -15.4674, -2.1894], [-4.8699, -14.0589, -15.4585], [-2.4633, -15.4778, -11.0693], [0.0353, -22.4928, -6.6349], [-4.8761, -11.2465, -2.185], [-0.0115, -22.4908, -15.4625], [-4.9524, -11.2493, -11.0827]]}}}}, "for reference, copper's vacancy, calculated alike": {"migration barrier, eV": {"r²SCAN": 0.81, "PBEsol": 0.82, "RPBE": 0.69}, "activation energy, with its formation, eV": {"r²SCAN": 1.96, "PBEsol": 2.07, "RPBE": 1.68}}, "doubts": ["Some of these results are doubtful; see the notes after them."], "notes_on_the_results": {"doubts": ["The search found other magnetic states, lower by up to 0.04 eV in r²SCAN. Their energies are used, but their structures weren't relaxed again. r²SCAN tends to overstate metals' magnetism."]}, "run_times": ["r²SCAN relaxation of the crystal, and its stresses in each functional, in our DFT code (12 atoms): 57 s on 16 vCPUs (AMD EPYC).", "r²SCAN relaxation in our DFT code (216 atoms): 7 s on one H200.", "r²SCAN single point, with a search for lower electronic states, in our DFT code (216 atoms): 23 s on one H200.", "PBEsol single point, with a search for lower electronic states, in our DFT code (216 atoms): 15 s on one H200.", "RPBE single point, with a search for lower electronic states, in our DFT code (216 atoms): 14 s on one H200.", "r²SCAN vibrations in our DFT code, 2 runs (216 atoms): 16 s each on one H200.", "search for forms and paths on a learned potential (215 atoms): 6,633 s on 16 vCPUs (AMD EPYC).", "r²SCAN single points on proposed structures in our DFT code, 12 runs (215 atoms): 8 to 24 s each on one H100.", "r²SCAN relaxation in our DFT code, 21 runs (215 atoms): 9 to 17 s each on one H100.", "r²SCAN climbing-image elastic band in our DFT code, 19 runs (215 atoms): 20 to 35 s each on one H100.", "r²SCAN climbing-image elastic band in our DFT code, 6 runs (215 atoms): 360 to 722 s each on 16 vCPUs (AMD EPYC, Intel Xeon).", "r²SCAN single point, with a search for lower electronic states, in our DFT code, 30 runs (215 atoms): 308 to 1,831 s each on 16 vCPUs (AMD EPYC, Intel Xeon, Intel Xeon 6975P-C).", "PBEsol single point, with a search for lower electronic states, in our DFT code, 32 runs (215 atoms): 156 to 1,064 s each on 16 vCPUs (AMD EPYC, Intel Xeon).", "RPBE single point, with a search for lower electronic states, in our DFT code, 32 runs (215 atoms): 145 to 1,177 s each on 16 vCPUs (AMD EPYC, Intel Xeon).", "r²SCAN vibrations, for some of the atoms, in our DFT code, 34 runs (215 atoms): 2,979 to 11,807 s each on 16 vCPUs (AMD EPYC, AMD EPYC 9755, Intel Xeon, Intel Xeon 6975P-C, Intel Xeon Platinum 8488C).", "r²SCAN vibrations, for some of the atoms, in our DFT code, 16 runs (215 atoms): 114 to 147 s each on one H100.", "r²SCAN single point, with a search for lower electronic states, in our DFT code, in which at least one calculation stopped for want of memory, 2 runs (215 atoms): 588 to 2,000 s each on 16 vCPUs (Intel Xeon).", "r²SCAN single point, with a search for lower electronic states, in our DFT code, 2 runs (215 atoms): 452 to 485 s each on 32 vCPUs (AMD EPYC).", "search for forms and paths on a learned potential (215 atoms): 3,582 s on 32 vCPUs (AMD EPYC)."]}